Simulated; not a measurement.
{"material": "F-43m TiPtSn(110) on Fd-3m Ca₂Nb₂O₇(110)", "family": "junctions of semiconductors and insulators", "design": {"substrate": "Ca2Nb2O7", "film": "TiPtSn", "fit": 1}, "method": "One abrupt interface between two stoichiometric slabs in vacuum, at 0 K, with the film strained to the substrate. Indices are on the axes of each space group's standard setting. Each crystal was relaxed beforehand in r²SCAN+rVV10 in VASP. The learned potential PET-MAD ranked its faces and endings, and with D3 chose the arrangement, and but for magnetic metals and some other magnets set the film's thinning and inner displacements and each slab's far face, which DFT holds as they are. r²SCAN+rVV10 in our DFT code (PAW, 480 eV, dipole correction) relaxed up to 6 Å on each side of the interface, and the same atoms of each slab alone, for up to three pairs of endings. The values are those of the pair with the highest work of separation less the cost of its two cuts, which is the potential's less what the bare slabs gain in DFT. Band edges are those of the unstrained bulk crystals in HSE06, plus any spin–orbit shift from r²SCAN in VASP, lined up by the atoms' potentials in each slab's middle, and followed to the interface along any field there.", "check_against_measurements": {"summary": "The valence offsets were compared with published measurements on 103 pairs, whatever face was measured, and the conduction offsets on 40, many of them derived from measured gaps. They were 0.91 and 0.93 eV off (root mean square). Half of the valence offsets were within 0.38 eV, but 19 missed by over 1 eV, and the worst by 3.9 eV. Sorted afterwards, those with a face that is said to be made neutral by a partly filled plane, or with a warning of a field, did no better than predicting no change, and those with a gap of over 6 eV were about 1.2 eV off. The work and the dipole are unchecked. About a fifth of the library was added after this comparison: most of its magnets, ordered alloys and semimetals, every crystal of over 24 atoms, and those with Pr, Nd or a noble gas.", "properties": {"valence offset": {"bar": "missed, with a mean error in a change of 0.92 eV, against a bar of 0.35 and 1.76 for predicting no change", "least_change_taken_as_resolved": "0.95 eV"}, "conduction offset": {"bar": "missed, with a mean error in a change of 0.70 eV, against a bar of 0.35 and 1.42 for predicting no change", "least_change_taken_as_resolved": "0.95 eV"}}}, "known_limit": "Our DFT code often warns that a k-mesh, which is shifted off Γ, lacks the crystal's symmetry. For 107 bulk crystals with that warning, the HSE06 gaps were within 0.1 eV of VASP's. Its effect on the slabs is untested.", "warnings": ["Nothing tests how far the two crystals would react in time, or whether this interface could be grown. Other faces, endings or oxygen contents can give very different values."], "caution": "Some of these results are doubtful; see the notes after them.", "substrate": {"formula": "Ca2Nb2O7", "space_group": "Fd-3m", "lattice_lengths_A": [10.415, 10.415, 10.415], "face": "(110)", "cells_in_the_ending": 1, "outer_planes_before_relaxing": "O₂, CaNb at 0.4 Å, O₂ at 0.8 Å, Ca₂Nb₂O₆ at 2.3 Å (the cut goes through a plane of O₄, and leaves it partly filled, with O₂)", "on_the_relaxed_bare_face": "each element's outermost atom lies at a depth of 0.0 Å for O, 0.5 Å for Nb and 0.5 Å for Ca", "hse06_gap_eV": 2.93, "r2scan_rvv10_gap_without_spin_orbit_coupling_eV": 2.0, "spin_orbit_coupling_included": true, "bare_ionisation_energy_eV": 6.07, "bare_electron_affinity_eV": 3.14}, "film": {"formula": "TiPtSn", "space_group": "F-43m", "lattice_lengths_A": [6.178, 6.178, 6.178], "face": "(110)", "cells_in_the_ending": 1, "outer_planes_before_relaxing": "TiPtSn, TiPtSn at 2.2 Å", "on_the_relaxed_bare_face": "each element's outermost atom lies at a depth of 0.0 Å for Sn, 0.5 Å for Pt and 0.5 Å for Ti", "note": "The lattice lengths are the unstrained crystal's, and the bare levels the strained film's.", "hse06_gap_eV": 1.21, "r2scan_rvv10_gap_without_spin_orbit_coupling_eV": 0.99, "spin_orbit_coupling_included": true, "bare_ionisation_energy_eV": 4.89, "bare_electron_affinity_eV": 3.69}, "fit": "3 cells of TiPtSn(110) on 1 of Ca₂Nb₂O₇(110), with [1-1-2] along [1-10], in 76.7 Å² and 209 atoms; the film is strained by −2.7% and −2.7% in the plane and +2.5% along its normal", "values": {"valence_offset_eV": 2.2, "conduction_offset_eV": 0.48, "work_of_separation_J_per_m2": 0.86, "shortest_distance_across_A": 1.86, "interface_dipole_eV": 1.02, "alignment": "staggered (type II), with the lower conduction edge in Ca₂Nb₂O₇ and the higher valence edge in TiPtSn"}, "standard_errors": {}, "definitions": {"valence_offset_eV": "The film's valence edge less the substrate's.", "conduction_offset_eV": "The film's conduction edge less the substrate's.", "work_of_separation_J_per_m2": "The energy to part the interface into two relaxed slabs, with the film still strained.", "shortest_distance_across_A": "The shortest distance between an atom of the substrate and one of the film.", "interface_dipole_eV": "How far joining raises the film's levels against the substrate's, from where a common vacuum level puts them."}, "search": ["the learned potential PET-MAD, with D3's dispersion, relaxed 32 placings, and has a work of separation of 1.01 J/m² for this one", "Ca₂Nb₂O₇ ends, before relaxing and in one cell of its face, in O₂, CaNb at 0.4 Å, O₂ at 0.8 Å, Ca₂Nb₂O₆ at 2.3 Å (the cut goes through a plane of O₄, and leaves it partly filled, with O₂)", "TiPtSn ends, before relaxing and in one cell of its face, in TiPtSn, TiPtSn at 2.2 Å"], "other_endings": [], "bonding": "shortest distance across 1.86 Å (Ti–O, the film's atom first); contacts within 1.17 times their covalent radii and 0.7 Å of both atoms' shortest: Ti–O 2.6 per nm² at 1.86–1.98 Å, Pt–O 1.3 per nm² at 2.26 Å, Pt–Nb 1.3 per nm² at 2.76 Å, Sn–Ca 1.3 per nm² at 3.01 Å", "structure": {"cell_A": [[7.365, 0.0, 0.0], [0.0, 10.415, 0.0], [0.0, 0.0, 57.6]], "symbols": "O O Ca Nb O O Ca Ca Nb Nb O O O O O O O O O O Ca Ca Nb Nb O O O O Ca Ca Nb Nb O O O O O O O O O O Ca Ca Nb Nb O O O O Ca Ca Nb Nb O O O O O O O O O O Ca Ca Nb Nb O O O O Ca Ca Nb Nb O O O O O O O O O O Ca Ca Nb Nb O O O O Ca Ca Nb Nb O O O O O O O O Ca Nb O O Ti Pt Sn Ti Pt Sn Ti Pt Sn Ti Pt Sn Ti Pt Sn Ti Pt Sn Ti Pt Sn Ti Pt Sn Ti Pt Sn Ti Pt Sn Ti Pt Sn Ti Pt Sn Ti Pt Sn Ti Pt Sn Ti Pt Sn Ti Pt Sn Ti Pt Sn Ti Pt Sn Ti Pt Sn Ti Pt Sn Ti Pt Sn Ti Pt Sn Ti Pt Sn Ti Pt Sn Ti Pt Sn Ti Pt Sn Ti Pt Sn Ti Pt Sn Ti Pt Sn Ti Pt Sn Ti Pt Sn Ti Pt Sn Ti Pt Sn", "substrate_atoms": 110, "positions_from_the_learned_potential_A": [[5.86, 2.87, 6.98], [1.49, 2.87, 6.98], [3.67, 4.01, 7.53], [7.36, 3.79, 7.48], [1.39, 5.42, 7.75], [5.99, 5.42, 7.75], [1.87, 1.32, 9.19], [5.48, 1.32, 9.19], [1.74, 6.42, 9.3], [5.61, 6.42, 9.3], [3.68, 2.78, 9.26], [7.36, 0.31, 9.46], [0.0, 7.29, 9.21], [3.68, 6.15, 8.93], [0.0, 3.28, 9.29], [3.68, 10.12, 9.25], [1.47, 5.23, 10.69], [2.25, 7.93, 10.46], [5.12, 7.93, 10.46], [5.89, 5.23, 10.69], [0.0, 9.17, 11.0], [3.68, 3.81, 11.22], [7.36, 3.81, 11.18], [3.68, 9.24, 10.84], [5.9, 2.68, 11.49], [5.1, 0.07, 11.52], [2.26, 0.07, 11.51], [1.46, 2.67, 11.49], [5.52, 6.51, 12.92], [1.84, 6.51, 12.92], [5.52, 1.3, 12.92], [1.84, 1.3, 12.92], [0.0, 7.81, 12.92], [3.68, 5.21, 12.92], [3.68, 2.01, 12.92], [0.0, 0.6, 12.92], [3.68, 8.41, 12.92], [0.0, 4.61, 12.92], [5.1, 0.0, 14.34], [5.94, 2.6, 14.34], [1.42, 2.6, 14.34], [2.26, 0.0, 14.34], [3.68, 3.91, 14.76], [0.0, 9.11, 14.76], [3.68, 9.11, 14.76], [0.0, 3.91, 14.76], [2.26, 7.81, 15.18], [1.42, 5.21, 15.18], [5.94, 5.21, 15.18], [5.1, 7.81, 15.18], [1.84, 1.3, 16.6], [5.52, 1.3, 16.6], [1.84, 6.51, 16.6], [5.52, 6.51, 16.6], [3.68, 2.6, 16.6], [0.0, 0.0, 16.6], [0.0, 7.22, 16.6], [3.68, 5.8, 16.6], [0.0, 3.2, 16.6], [3.68, 9.82, 16.6], [1.42, 5.21, 18.02], [2.26, 7.81, 18.02], [5.1, 7.81, 18.02], [5.94, 5.21, 18.02], [0.0, 9.11, 18.44], [3.68, 3.91, 18.44], [0.0, 3.91, 18.44], [3.68, 9.11, 18.44], [5.94, 2.6, 18.87], [5.1, 0.0, 18.87], [2.26, 0.0, 18.87], [1.42, 2.6, 18.87], [5.49, 6.64, 20.14], [1.9, 6.65, 20.2], [5.54, 1.25, 20.22], [1.89, 1.26, 20.22], [0.0, 7.86, 20.33], [3.7, 5.27, 20.26], [3.69, 2.05, 20.26], [0.01, 0.65, 20.29], [3.71, 8.49, 20.3], [7.31, 4.68, 20.34], [5.1, 0.06, 21.7], [5.9, 2.66, 21.72], [1.42, 2.66, 21.66], [2.25, 0.07, 21.72], [3.66, 3.79, 21.9], [7.35, 9.19, 22.21], [3.68, 9.31, 22.36], [7.36, 3.79, 22.02], [2.28, 7.91, 22.64], [1.53, 5.24, 22.49], [5.91, 5.2, 22.76], [5.14, 7.93, 22.79], [1.82, 1.26, 23.95], [5.44, 1.36, 23.96], [1.8, 6.46, 23.8], [5.64, 6.53, 23.95], [3.55, 2.74, 23.84], [7.29, 0.29, 23.75], [0.06, 7.31, 24.06], [3.7, 6.23, 24.34], [0.12, 3.26, 23.97], [3.65, 10.08, 24.0], [1.38, 5.29, 25.31], [6.03, 5.68, 25.8], [3.59, 4.09, 25.46], [0.01, 3.96, 25.72], [5.68, 3.02, 25.81], [1.45, 2.83, 26.44], [0.83, 2.2, 50.22], [3.32, 6.57, 50.22], [0.73, 7.34, 50.62], [2.17, 5.75, 48.17], [7.08, 6.63, 48.13], [7.06, 4.01, 48.08], [5.85, 5.76, 45.88], [3.39, 6.62, 45.9], [3.36, 3.99, 45.9], [2.17, 5.76, 43.67], [2.17, 3.16, 43.67], [7.04, 4.0, 43.67], [3.39, 9.23, 41.43], [3.39, 6.63, 41.43], [0.9, 7.47, 41.43], [2.17, 5.76, 39.19], [7.08, 6.63, 39.19], [7.04, 4.0, 39.19], [5.85, 5.76, 36.95], [3.39, 6.63, 36.96], [0.9, 7.47, 36.96], [2.17, 5.76, 34.72], [7.08, 6.63, 34.72], [7.04, 4.0, 34.72], [5.85, 5.76, 32.49], [3.38, 6.63, 32.49], [0.89, 7.47, 32.49], [2.12, 5.83, 30.28], [7.09, 6.65, 30.23], [6.98, 4.04, 30.19], [5.82, 5.92, 27.75], [3.39, 6.72, 28.14], [0.85, 7.43, 27.82], [3.29, 9.15, 50.22], [5.78, 3.1, 50.22], [3.18, 3.87, 50.62], [4.62, 2.28, 48.17], [2.17, 3.15, 48.13], [2.15, 0.54, 48.08], [0.94, 2.29, 45.88], [5.85, 3.15, 45.9], [5.81, 0.52, 45.9], [4.62, 2.29, 43.67], [4.62, 10.1, 43.67], [2.13, 0.52, 43.67], [5.85, 5.76, 41.43], [5.85, 3.16, 41.43], [3.35, 4.0, 41.43], [4.62, 2.29, 39.19], [2.17, 3.16, 39.19], [2.13, 0.52, 39.19], [0.94, 2.29, 36.95], [5.85, 3.16, 36.96], [3.35, 4.0, 36.96], [4.62, 2.29, 34.72], [2.17, 3.16, 34.72], [2.13, 0.52, 34.72], [0.92, 2.3, 32.5], [5.85, 3.16, 32.46], [3.36, 4.0, 32.49], [4.67, 2.22, 30.27], [2.09, 3.13, 30.33], [2.19, 0.53, 30.35], [0.91, 2.17, 28.1], [5.9, 3.13, 27.97], [3.55, 4.16, 28.48], [5.74, 5.67, 50.22], [0.87, 10.04, 50.22], [5.64, 0.4, 50.62], [7.08, 9.23, 48.17], [4.63, 10.1, 48.13], [4.61, 7.48, 48.08], [3.4, 9.23, 45.88], [0.94, 10.1, 45.9], [0.9, 7.47, 45.9], [7.08, 9.23, 43.67], [7.08, 6.63, 43.67], [4.58, 7.47, 43.67], [0.94, 2.29, 41.43], [0.94, 10.1, 41.43], [5.81, 0.52, 41.43], [7.08, 9.23, 39.19], [4.62, 10.1, 39.19], [4.58, 7.47, 39.19], [3.39, 9.23, 36.95], [0.94, 10.1, 36.96], [5.81, 0.52, 36.96], [7.08, 9.23, 34.72], [4.62, 10.1, 34.72], [4.58, 7.47, 34.72], [3.41, 9.22, 32.52], [0.94, 10.09, 32.5], [5.82, 0.52, 32.51], [7.1, 9.24, 30.23], [4.66, 10.09, 30.28], [4.64, 7.47, 30.3], [3.36, 9.22, 28.14], [0.94, 10.08, 28.19], [5.72, 0.36, 27.8]], "relaxed_positions_A": [[5.86, 2.87, 6.98], [1.49, 2.87, 6.98], [3.67, 4.01, 7.53], [7.36, 3.79, 7.48], [1.39, 5.42, 7.75], [5.99, 5.42, 7.75], [1.87, 1.32, 9.19], [5.48, 1.32, 9.19], [1.74, 6.42, 9.3], [5.61, 6.42, 9.3], [3.68, 2.78, 9.26], [7.36, 0.31, 9.46], [0.0, 7.29, 9.21], [3.68, 6.15, 8.93], [0.0, 3.28, 9.29], [3.68, 10.12, 9.25], [1.47, 5.23, 10.69], [2.25, 7.93, 10.46], [5.12, 7.93, 10.46], [5.89, 5.23, 10.69], [0.0, 9.17, 11.0], [3.68, 3.81, 11.22], [7.36, 3.81, 11.18], [3.68, 9.24, 10.84], [5.9, 2.68, 11.49], [5.1, 0.07, 11.52], [2.26, 0.07, 11.51], [1.46, 2.67, 11.49], [5.52, 6.51, 12.92], [1.84, 6.51, 12.92], [5.52, 1.3, 12.92], [1.84, 1.3, 12.92], [0.0, 7.81, 12.92], [3.68, 5.21, 12.92], [3.68, 2.01, 12.92], [0.0, 0.6, 12.92], [3.68, 8.41, 12.92], [0.0, 4.61, 12.92], [5.1, 0.0, 14.34], [5.94, 2.6, 14.34], [1.42, 2.6, 14.34], [2.26, 0.0, 14.34], [3.68, 3.91, 14.76], [0.0, 9.11, 14.76], [3.68, 9.11, 14.76], [0.0, 3.91, 14.76], [2.26, 7.81, 15.18], [1.42, 5.21, 15.18], [5.94, 5.21, 15.18], [5.1, 7.81, 15.18], [1.84, 1.3, 16.6], [5.52, 1.3, 16.6], [1.84, 6.51, 16.6], [5.52, 6.51, 16.6], [3.68, 2.6, 16.6], [0.0, 0.0, 16.6], [0.0, 7.22, 16.6], [3.68, 5.8, 16.6], [0.0, 3.2, 16.6], [3.68, 9.82, 16.6], [1.42, 5.21, 18.02], [2.26, 7.81, 18.02], [5.1, 7.81, 18.02], [5.94, 5.21, 18.02], [0.0, 9.11, 18.44], [3.68, 3.91, 18.44], [0.0, 3.91, 18.44], [3.68, 9.11, 18.44], [5.94, 2.6, 18.87], [5.1, 0.0, 18.87], [2.26, 0.0, 18.87], [1.42, 2.6, 18.87], [5.5, 6.62, 20.19], [1.9, 6.65, 20.25], [5.54, 1.24, 20.25], [1.88, 1.26, 20.25], [0.0, 7.86, 20.31], [3.7, 5.27, 20.23], [3.68, 2.04, 20.25], [0.0, 0.62, 20.26], [3.71, 8.47, 20.28], [7.32, 4.66, 20.3], [5.1, 0.05, 21.69], [5.89, 2.66, 21.7], [1.43, 2.65, 21.65], [2.24, 0.05, 21.7], [3.66, 3.81, 21.9], [7.36, 9.17, 22.22], [3.68, 9.26, 22.39], [7.36, 3.79, 22.06], [2.29, 7.9, 22.63], [1.52, 5.26, 22.44], [5.91, 5.23, 22.69], [5.15, 7.94, 22.79], [1.79, 1.31, 23.96], [5.44, 1.35, 24.0], [1.8, 6.42, 23.82], [5.65, 6.52, 23.96], [3.56, 2.73, 23.8], [7.29, 0.29, 23.74], [0.07, 7.29, 24.02], [3.71, 6.14, 24.25], [0.09, 3.32, 23.92], [3.63, 10.08, 23.99], [1.42, 5.24, 25.28], [6.02, 5.69, 25.78], [3.59, 4.05, 25.44], [-0.03, 3.94, 25.79], [5.7, 2.99, 25.77], [1.42, 2.71, 26.36], [0.83, 2.21, 50.25], [3.32, 6.58, 50.24], [0.73, 7.35, 50.65], [2.16, 5.76, 48.19], [7.08, 6.64, 48.15], [7.06, 4.02, 48.11], [5.85, 5.77, 45.9], [3.39, 6.64, 45.92], [3.35, 4.0, 45.93], [2.16, 5.77, 43.69], [2.16, 3.17, 43.7], [7.03, 4.01, 43.7], [3.39, 9.24, 41.46], [3.39, 6.64, 41.46], [0.9, 7.48, 41.46], [2.16, 5.77, 39.22], [7.07, 6.64, 39.22], [7.03, 4.01, 39.22], [5.85, 5.77, 36.98], [3.39, 6.64, 36.98], [0.9, 7.48, 36.98], [2.16, 5.77, 34.74], [7.07, 6.64, 34.74], [7.03, 4.01, 34.74], [5.85, 5.77, 32.5], [3.38, 6.64, 32.53], [0.88, 7.49, 32.52], [2.11, 5.81, 30.3], [7.1, 6.66, 30.26], [7.01, 4.05, 30.22], [5.87, 5.96, 27.74], [3.46, 6.75, 28.13], [0.89, 7.44, 27.86], [3.28, 9.16, 50.25], [5.77, 3.11, 50.24], [3.18, 3.88, 50.65], [4.62, 2.29, 48.19], [2.17, 3.16, 48.15], [2.15, 0.55, 48.11], [0.94, 2.3, 45.9], [5.84, 3.16, 45.92], [5.81, 0.53, 45.93], [4.62, 2.3, 43.69], [4.62, 10.11, 43.7], [2.12, 0.53, 43.7], [5.85, 5.77, 41.46], [5.85, 3.17, 41.46], [3.35, 4.01, 41.46], [4.62, 2.3, 39.22], [2.16, 3.17, 39.22], [2.12, 0.53, 39.22], [0.94, 2.3, 36.98], [5.85, 3.17, 36.98], [3.35, 4.01, 36.98], [4.62, 2.3, 34.74], [2.16, 3.17, 34.74], [2.12, 0.53, 34.74], [0.93, 2.3, 32.51], [5.86, 3.17, 32.49], [3.36, 4.0, 32.52], [4.68, 2.24, 30.25], [2.12, 3.15, 30.32], [2.16, 0.54, 30.34], [0.96, 2.2, 28.09], [5.92, 3.13, 28.01], [3.56, 4.19, 28.45], [5.74, 5.68, 50.25], [0.86, 10.05, 50.24], [5.64, 0.41, 50.65], [7.07, 9.24, 48.19], [4.62, 10.11, 48.15], [4.61, 7.49, 48.11], [3.39, 9.24, 45.9], [0.93, 10.11, 45.92], [0.9, 7.48, 45.93], [7.07, 9.24, 43.69], [7.07, 6.64, 43.7], [4.58, 7.48, 43.7], [0.94, 2.3, 41.46], [0.94, 10.11, 41.46], [5.81, 0.53, 41.46], [7.07, 9.24, 39.22], [4.62, 10.11, 39.22], [4.58, 7.48, 39.22], [3.39, 9.24, 36.98], [0.94, 10.11, 36.98], [5.81, 0.53, 36.98], [7.07, 9.24, 34.74], [4.62, 10.11, 34.74], [4.58, 7.48, 34.74], [3.39, 9.23, 32.52], [0.94, 10.11, 32.53], [5.81, 0.53, 32.52], [7.09, 9.26, 30.24], [4.63, 10.09, 30.29], [4.63, 7.46, 30.33], [3.36, 9.23, 28.15], [0.92, 10.1, 28.19], [5.69, 0.4, 27.83]], "largest_force_eV_per_A": 0.038}, "notes_on_the_results": {"warnings": ["Ca₂Nb₂O₇'s bare levels, and so the dipole, are those of its partly filled plane, and may be far from a real surface's. So may the line-up, where the crystals hardly bond.", "Alone, the slab of TiPtSn has states deep in its gap, as a face that isn't fully reconstructed does. Its bare levels, the dipole and the work may therefore be far from a real surface's, and so may the line-up where the crystals hardly bond.", "The joined cell has next to no gap in r²SCAN, so the offsets depend on how the states there are filled."]}, "run_times": ["structure search with the learned potential PET-MAD and D3 (209 atoms): 554 s on 16 vCPUs (AMD EPYC).", "r²SCAN+rVV10 potentials and edges of a bulk crystal in our DFT code, 2 runs (3 to 22 atoms): 5 to 12 s each on 16 vCPUs (AMD EPYC).", "HSE06 band edges of a bulk crystal in our DFT code (22 atoms): 11 s on 60 vCPUs (AMD EPYC).", "HSE06 band edges of a bulk crystal in our DFT code (3 atoms): 8 s on 16 vCPUs (AMD EPYC).", "r²SCAN+rVV10 relaxation of a slab in our DFT code, 3 runs (99 to 209 atoms): 64 to 669 s each on 16 vCPUs (AMD EPYC).", "r²SCAN+rVV10 single point of a slab in our DFT code, 3 runs (99 to 209 atoms): 81 to 602 s each on 16 vCPUs (AMD EPYC, Intel Xeon)."]}